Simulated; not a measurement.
{"material": "P4/nmm LaOF(001) on C2/c Ba₂ZnO₃(001)", "family": "junctions of semiconductors and insulators", "design": {"substrate": "Ba2ZnO3", "film": "LaOF", "fit": 1}, "method": "One abrupt interface between two stoichiometric slabs in vacuum, at 0 K, with the film strained to the substrate. Indices are on the axes of each space group's standard setting. Each crystal was relaxed beforehand in r²SCAN+rVV10 in VASP. The learned potential PET-MAD ranked its faces and endings, and with D3 chose the arrangement, and but for magnetic metals and some other magnets set the film's thinning and inner displacements and each slab's far face, which DFT holds as they are. r²SCAN+rVV10 in our DFT code (PAW, 480 eV, dipole correction) relaxed up to 6 Å on each side of the interface, and the same atoms of each slab alone, for up to three pairs of endings. The values are those of the pair with the highest work of separation less the cost of its two cuts, which is the potential's less what the bare slabs gain in DFT. Band edges are those of the unstrained bulk crystals in HSE06, plus any spin–orbit shift from r²SCAN in VASP, lined up by the atoms' potentials in each slab's middle, and followed to the interface along any field there.", "check_against_measurements": {"summary": "The valence offsets were compared with published measurements on 103 pairs, whatever face was measured, and the conduction offsets on 40, many of them derived from measured gaps. They were 0.91 and 0.93 eV off (root mean square). Half of the valence offsets were within 0.38 eV, but 19 missed by over 1 eV, and the worst by 3.9 eV. Sorted afterwards, those with a face that is said to be made neutral by a partly filled plane, or with a warning of a field, did no better than predicting no change, and those with a gap of over 6 eV were about 1.2 eV off. The work and the dipole are unchecked. About a fifth of the library was added after this comparison: most of its magnets, ordered alloys and semimetals, every crystal of over 24 atoms, and those with Pr, Nd or a noble gas.", "properties": {"valence offset": {"bar": "missed, with a mean error in a change of 0.92 eV, against a bar of 0.35 and 1.76 for predicting no change", "least_change_taken_as_resolved": "0.95 eV"}, "conduction offset": {"bar": "missed, with a mean error in a change of 0.70 eV, against a bar of 0.35 and 1.42 for predicting no change", "least_change_taken_as_resolved": "0.95 eV"}}}, "known_limit": "Our DFT code often warns that a k-mesh, which is shifted off Γ, lacks the crystal's symmetry. For 107 bulk crystals with that warning, the HSE06 gaps were within 0.1 eV of VASP's. Its effect on the slabs is untested.", "warnings": ["Nothing tests how far the two crystals would react in time, or whether this interface could be grown. Other faces, endings or oxygen contents can give very different values."], "caution": "Some of these results are doubtful; see the notes after them.", "substrate": {"formula": "Ba2ZnO3", "space_group": "C2/c", "lattice_lengths_A": [5.803, 11.328, 12.557], "face": "(001)", "cells_in_the_ending": 1, "outer_planes_before_relaxing": "O, Ba at 0.5 Å, BaO at 1.4 Å, Zn at 1.6 Å", "on_the_relaxed_bare_face": "each element's outermost atom lies at a depth of 0.0 Å for O, 0.3 Å for Ba and 1.3 Å for Zn", "hse06_gap_eV": 4.47, "r2scan_rvv10_gap_without_spin_orbit_coupling_eV": 3.44, "spin_orbit_coupling_included": true, "bare_ionisation_energy_eV": 5.21, "bare_electron_affinity_eV": 0.74}, "film": {"formula": "LaOF", "space_group": "P4/nmm", "lattice_lengths_A": [4.059, 4.059, 5.797], "face": "(001)", "cells_in_the_ending": 1, "outer_planes_before_relaxing": "F, La at 1.6 Å, O₂ at 2.9 Å (the cut goes through a plane of F₂, and leaves it partly filled, with F)", "on_the_relaxed_bare_face": "each element's outermost atom lies at a depth of 0.0 Å for F, 1.3 Å for La and 2.5 Å for O", "note": "The lattice lengths are the unstrained crystal's, and the bare levels the strained film's.", "hse06_gap_eV": 6.39, "r2scan_rvv10_gap_without_spin_orbit_coupling_eV": 5.02, "spin_orbit_coupling_included": true, "bare_ionisation_energy_eV": 7.65, "bare_electron_affinity_eV": 1.26}, "fit": "4 cells of LaOF(001) on 2 of Ba₂ZnO₃(001), with [110] along [100], in 65.7 Å² and 168 atoms; the film is strained by +1.1% and −1.3% in the plane and +0.1% along its normal", "values": {"valence_offset_eV": -0.55, "conduction_offset_eV": 1.37, "work_of_separation_J_per_m2": 1.16, "shortest_distance_across_A": 2.58, "interface_dipole_eV": 1.89, "alignment": "straddling (type I), with the lower conduction edge in Ba₂ZnO₃ and the higher valence edge in Ba₂ZnO₃"}, "standard_errors": {}, "definitions": {"valence_offset_eV": "The film's valence edge less the substrate's.", "conduction_offset_eV": "The film's conduction edge less the substrate's.", "work_of_separation_J_per_m2": "The energy to part the interface into two relaxed slabs, with the film still strained.", "shortest_distance_across_A": "The shortest distance between an atom of the substrate and one of the film.", "interface_dipole_eV": "How far joining raises the film's levels against the substrate's, from where a common vacuum level puts them."}, "search": ["the learned potential PET-MAD, with D3's dispersion, relaxed 32 placings, and has a work of separation of 1.22 J/m² for this one", "Ba₂ZnO₃ ends, before relaxing and in one cell of its face, in O, Ba at 0.5 Å, BaO at 1.4 Å, Zn at 1.6 Å", "LaOF ends, before relaxing and in one cell of its face, in F, La at 1.6 Å, O₂ at 2.9 Å (the cut goes through a plane of F₂, and leaves it partly filled, with F)"], "other_endings": [], "bonding": "shortest distance across 2.58 Å (F–Ba, the film's atom first); contacts within 1.17 times their covalent radii and 0.7 Å of both atoms' shortest: F–Ba 10.6 per nm² at 2.58–3.17 Å, La–O 6.1 per nm² at 2.59–3.04 Å", "structure": {"cell_A": [[5.803, 0.0, 0.0], [0.0, 11.328, 0.0], [0.0, 0.0, 56.0]], "symbols": "O Ba O Ba Zn O O Zn Ba O Ba O O Ba O Ba Zn O O Zn Ba O Ba O O Ba O Ba Zn O O Zn Ba O Ba O O Ba O Ba Zn O O Zn Ba O Ba O O Ba O Ba Zn O O Zn Ba O Ba O O Ba O Ba Zn O O Zn Ba O Ba O F La O O La F F La O O La F F La O O La F F La O O La F F La O O La F F La O O La F F La O O La F F La O O La F F La O O La F F La O O La F F La O O La F F La O O La F F La O O La F F La O O La F F La O O La F F La O O La F", "substrate_atoms": 72, "positions_from_the_learned_potential_A": [[0.7, 4.36, 7.35], [3.18, 4.28, 7.67], [2.92, 1.95, 8.52], [0.33, 2.32, 8.73], [3.25, 0.02, 8.68], [4.91, 11.28, 9.81], [4.86, 4.57, 9.84], [0.7, 11.31, 10.93], [3.59, 2.31, 11.11], [0.96, 1.92, 11.33], [0.69, 4.48, 12.04], [3.44, 4.55, 12.57], [3.75, 1.12, 13.43], [0.7, 1.18, 13.95], [0.4, 3.73, 14.67], [3.6, 3.34, 14.92], [0.69, 5.64, 15.05], [2.33, 5.63, 16.14], [2.33, 1.08, 16.14], [3.97, 5.64, 17.22], [1.06, 3.34, 17.35], [4.26, 3.73, 17.6], [3.96, 1.18, 18.33], [0.92, 1.12, 18.84], [1.23, 4.55, 19.7], [3.97, 4.46, 20.24], [3.77, 1.92, 20.92], [1.09, 2.29, 21.14], [3.96, 0.01, 21.36], [5.55, 11.31, 22.55], [5.54, 4.64, 22.45], [1.42, 0.13, 23.69], [4.35, 2.37, 23.62], [1.85, 2.02, 23.57], [1.35, 4.38, 24.45], [4.19, 4.7, 25.29], [3.61, 10.02, 7.35], [0.28, 9.94, 7.67], [0.01, 7.61, 8.52], [3.23, 7.99, 8.73], [0.35, 5.69, 8.68], [2.01, 5.61, 9.81], [1.96, 10.24, 9.84], [3.6, 5.65, 10.93], [0.68, 7.97, 11.11], [3.86, 7.58, 11.33], [3.59, 10.14, 12.04], [0.54, 10.21, 12.57], [0.85, 6.78, 13.43], [3.6, 6.84, 13.95], [3.3, 9.39, 14.67], [0.7, 9.0, 14.92], [3.59, 11.31, 15.05], [5.23, 11.3, 16.14], [5.23, 6.74, 16.14], [1.07, 11.31, 17.22], [3.96, 9.0, 17.35], [1.36, 9.39, 17.6], [1.06, 6.84, 18.33], [3.82, 6.78, 18.84], [4.13, 10.21, 19.7], [1.05, 10.15, 20.22], [0.84, 7.59, 20.91], [3.91, 7.96, 21.09], [1.04, 5.67, 21.33], [2.63, 5.6, 22.49], [2.62, 10.31, 22.44], [4.26, 5.77, 23.62], [1.32, 8.05, 23.53], [4.63, 7.66, 23.5], [4.27, 10.01, 24.44], [1.25, 10.29, 25.3], [4.05, 7.31, 48.65], [5.5, 8.73, 47.29], [4.05, 7.31, 45.9], [1.15, 7.31, 46.13], [5.5, 5.9, 44.75], [4.05, 7.31, 43.09], [1.15, 7.31, 43.09], [5.5, 8.73, 41.45], [4.05, 7.31, 40.19], [1.15, 7.31, 40.19], [5.5, 5.9, 38.93], [4.05, 7.31, 37.29], [1.15, 7.31, 37.29], [5.5, 8.73, 35.64], [4.05, 7.31, 34.39], [1.15, 7.31, 34.39], [5.5, 5.9, 33.13], [4.05, 7.31, 31.48], [1.15, 7.31, 31.48], [5.42, 8.74, 29.81], [3.88, 7.3, 28.65], [1.0, 7.33, 28.6], [5.29, 5.99, 27.24], [1.5, 6.77, 25.8], [4.05, 1.64, 48.65], [5.5, 3.06, 47.29], [4.05, 1.65, 45.9], [1.15, 1.65, 46.13], [5.5, 0.23, 44.75], [4.05, 1.65, 43.09], [1.15, 1.65, 43.09], [5.5, 3.07, 41.45], [4.05, 1.65, 40.19], [1.15, 1.65, 40.19], [5.5, 0.23, 38.93], [4.05, 1.65, 37.29], [1.15, 1.65, 37.29], [5.5, 3.07, 35.64], [4.05, 1.65, 34.39], [1.15, 1.65, 34.39], [5.5, 0.23, 33.13], [4.05, 1.65, 31.48], [1.15, 1.65, 31.48], [5.57, 3.12, 29.8], [4.2, 1.67, 28.62], [1.32, 1.65, 28.65], [5.72, 0.32, 27.32], [3.85, 1.04, 25.83], [1.15, 4.48, 48.65], [2.6, 5.9, 47.29], [1.15, 4.48, 45.9], [4.05, 4.48, 46.13], [2.59, 3.07, 44.75], [1.15, 4.48, 43.09], [4.05, 4.48, 43.09], [2.6, 5.9, 41.45], [1.15, 4.48, 40.19], [4.05, 4.48, 40.19], [2.6, 3.07, 38.93], [1.15, 4.48, 37.29], [4.05, 4.48, 37.29], [2.6, 5.9, 35.64], [1.15, 4.48, 34.39], [4.05, 4.48, 34.39], [2.6, 3.07, 33.13], [1.15, 4.48, 31.48], [4.05, 4.48, 31.48], [2.5, 5.88, 29.8], [1.15, 4.49, 28.38], [4.04, 4.48, 28.57], [2.75, 2.98, 27.35], [0.58, 2.44, 26.11], [1.15, 10.14, 48.65], [2.6, 0.23, 47.29], [1.15, 10.14, 45.9], [4.05, 10.14, 46.13], [2.59, 8.73, 44.75], [1.15, 10.15, 43.09], [4.05, 10.15, 43.09], [2.6, 0.23, 41.45], [1.15, 10.15, 40.19], [4.05, 10.15, 40.19], [2.6, 8.73, 38.93], [1.15, 10.15, 37.29], [4.05, 10.15, 37.29], [2.6, 0.23, 35.64], [1.15, 10.15, 34.39], [4.05, 10.15, 34.39], [2.6, 8.73, 33.13], [1.15, 10.15, 31.48], [4.05, 10.15, 31.48], [2.69, 0.21, 29.85], [1.16, 10.16, 28.63], [4.05, 10.17, 28.45], [2.44, 8.71, 27.36], [4.61, 8.21, 26.26]], "relaxed_positions_A": [[0.7, 4.36, 7.35], [3.18, 4.28, 7.67], [2.92, 1.95, 8.52], [0.33, 2.32, 8.73], [3.25, 0.02, 8.68], [4.91, 11.28, 9.81], [4.86, 4.57, 9.84], [0.7, 11.31, 10.93], [3.59, 2.31, 11.11], [0.96, 1.92, 11.33], [0.69, 4.48, 12.04], [3.44, 4.55, 12.57], [3.75, 1.12, 13.43], [0.7, 1.18, 13.95], [0.4, 3.73, 14.67], [3.6, 3.34, 14.92], [0.69, 5.64, 15.05], [2.33, 5.63, 16.14], [2.33, 1.08, 16.14], [3.97, 5.64, 17.22], [1.06, 3.34, 17.35], [4.26, 3.73, 17.6], [3.96, 1.18, 18.33], [0.92, 1.12, 18.84], [1.23, 4.55, 19.7], [3.96, 4.48, 20.24], [3.79, 1.93, 20.92], [1.09, 2.3, 21.14], [3.96, 0.02, 21.36], [5.56, 11.32, 22.55], [5.54, 4.64, 22.45], [1.43, 0.15, 23.71], [4.38, 2.38, 23.62], [1.87, 2.04, 23.57], [1.38, 4.4, 24.44], [4.16, 4.7, 25.28], [3.61, 10.02, 7.35], [0.28, 9.94, 7.67], [0.01, 7.61, 8.52], [3.23, 7.99, 8.73], [0.35, 5.69, 8.68], [2.01, 5.61, 9.81], [1.96, 10.24, 9.84], [3.6, 5.65, 10.93], [0.68, 7.97, 11.11], [3.86, 7.58, 11.33], [3.59, 10.14, 12.04], [0.54, 10.21, 12.57], [0.85, 6.78, 13.43], [3.6, 6.84, 13.95], [3.3, 9.39, 14.67], [0.7, 9.0, 14.92], [3.59, 11.31, 15.05], [5.23, 11.3, 16.14], [5.23, 6.74, 16.14], [1.07, 11.31, 17.22], [3.96, 9.0, 17.35], [1.36, 9.39, 17.6], [1.06, 6.84, 18.33], [3.82, 6.78, 18.84], [4.13, 10.21, 19.7], [1.04, 10.17, 20.23], [0.84, 7.6, 20.9], [3.91, 7.97, 21.09], [1.04, 5.68, 21.33], [2.63, 5.63, 22.49], [2.62, 10.32, 22.44], [4.27, 5.79, 23.63], [1.33, 8.07, 23.5], [4.65, 7.68, 23.48], [4.29, 10.01, 24.44], [1.22, 10.3, 25.31], [4.05, 7.3, 48.63], [5.5, 8.72, 47.28], [4.04, 7.31, 45.88], [1.14, 7.31, 46.12], [5.49, 5.89, 44.74], [4.04, 7.31, 43.08], [1.14, 7.31, 43.08], [5.49, 8.73, 41.43], [4.04, 7.31, 40.18], [1.14, 7.31, 40.18], [5.49, 5.89, 38.92], [4.04, 7.31, 37.27], [1.14, 7.31, 37.27], [5.49, 8.73, 35.63], [4.04, 7.31, 34.37], [1.14, 7.31, 34.37], [5.49, 5.89, 33.12], [4.04, 7.31, 31.47], [1.14, 7.31, 31.47], [5.41, 8.73, 29.8], [3.87, 7.29, 28.64], [1.0, 7.32, 28.58], [5.28, 5.98, 27.24], [1.48, 6.77, 25.78], [4.05, 1.64, 48.63], [5.5, 3.06, 47.28], [4.04, 1.64, 45.88], [1.14, 1.64, 46.12], [5.49, 0.23, 44.74], [4.04, 1.65, 43.08], [1.14, 1.65, 43.08], [5.49, 3.06, 41.43], [4.04, 1.65, 40.18], [1.14, 1.65, 40.18], [5.49, 0.23, 38.92], [4.04, 1.65, 37.27], [1.14, 1.65, 37.27], [5.49, 3.06, 35.63], [4.04, 1.65, 34.37], [1.14, 1.65, 34.37], [5.49, 0.23, 33.12], [4.04, 1.65, 31.47], [1.14, 1.65, 31.47], [5.56, 3.11, 29.79], [4.18, 1.66, 28.61], [1.3, 1.64, 28.64], [5.7, 0.31, 27.31], [3.84, 1.03, 25.81], [1.15, 4.47, 48.63], [2.59, 5.89, 47.28], [1.14, 4.48, 45.88], [4.05, 4.48, 46.12], [2.59, 3.06, 44.74], [1.14, 4.48, 43.08], [4.04, 4.48, 43.08], [2.59, 5.89, 41.43], [1.14, 4.48, 40.18], [4.04, 4.48, 40.18], [2.59, 3.06, 38.92], [1.14, 4.48, 37.27], [4.04, 4.48, 37.27], [2.59, 5.89, 35.63], [1.14, 4.48, 34.37], [4.04, 4.48, 34.37], [2.59, 3.06, 33.12], [1.14, 4.48, 31.47], [4.04, 4.48, 31.47], [2.5, 5.87, 29.8], [1.14, 4.48, 28.37], [4.02, 4.47, 28.57], [2.74, 2.97, 27.34], [0.55, 2.44, 26.1], [1.15, 10.14, 48.63], [2.59, 0.23, 47.28], [1.14, 10.14, 45.88], [4.05, 10.14, 46.12], [2.59, 8.72, 44.74], [1.14, 10.14, 43.08], [4.04, 10.14, 43.08], [2.59, 0.23, 41.43], [1.14, 10.14, 40.18], [4.04, 10.14, 40.18], [2.59, 8.73, 38.92], [1.14, 10.14, 37.27], [4.04, 10.14, 37.27], [2.59, 0.23, 35.63], [1.14, 10.14, 34.37], [4.04, 10.14, 34.37], [2.59, 8.73, 33.12], [1.14, 10.14, 31.47], [4.04, 10.14, 31.47], [2.68, 0.21, 29.85], [1.15, 10.15, 28.63], [4.04, 10.17, 28.44], [2.43, 8.7, 27.34], [4.58, 8.19, 26.23]], "largest_force_eV_per_A": 0.063}, "notes_on_the_results": {"warnings": ["LaOF's bare levels, and so the dipole, are those of its partly filled plane, and may be far from a real surface's. So may the line-up, where the crystals hardly bond.", "The joined cell has rearranged, moving an atom of F in LaOF by 3.1 Å, and another search could end elsewhere."]}, "run_times": ["structure search with the learned potential PET-MAD and D3 (168 atoms): 371 s on 16 vCPUs (AMD EPYC).", "r²SCAN+rVV10 potentials and edges of a bulk crystal in our DFT code, 2 runs (6 to 24 atoms): 4 to 14 s each on 16 vCPUs (AMD EPYC).", "HSE06 band edges of a bulk crystal in our DFT code (24 atoms): 9 s on 60 vCPUs (AMD EPYC).", "HSE06 band edges of a bulk crystal in our DFT code (6 atoms): 8 s on 16 vCPUs (AMD EPYC).", "r²SCAN+rVV10 relaxation of a slab in our DFT code, 3 runs (72 to 168 atoms): 92 to 996 s each on 16 vCPUs (AMD EPYC, Intel Xeon).", "r²SCAN+rVV10 single point of a slab in our DFT code, 3 runs (72 to 168 atoms): 46 to 152 s each on 16 vCPUs (AMD EPYC, Intel Xeon)."]}